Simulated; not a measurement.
{"property": "wetting of a surface by a metal: the energies of its first pseudomorphic layers", "metal": "Re", "substrate": "monolayer WSe₂", "series": ["Whole layers on monolayer WSe₂, by the metal", "Whole layers of Re, by the substrate"], "slab": "It's one free-standing layer. Its cell has 3 atoms.", "method": "Plane-wave PAW DFT, with a dipole correction, a 15×15 k-mesh and 0.15 eV of Gaussian smearing, from which the energies are extrapolated to none. r²SCAN+rVV10 (cutoff 450 eV) chose the structures. PBEsol (420 eV) and rev-vdW-DF2 (420 eV) relaxed those again wherever they give a value, with no wider search. Each of these has its own lattice constant. In the DFT code each final energy had a search for lower electronic states with collinear spins, which doesn't try every magnetic order. There is no spin–orbit, zero-point or thermal term, and no vibrations were calculated. The free atom is in each method's lowest state, which needn't be the real atom's.", "search": "Each layer has one atom in the face's smallest cell. It was relaxed from several symmetric places on each of the lowest stacks so far. Each method then relaxed the best again from a shifted start with no symmetry, while the other places may be saddles. Structures in which the metal tears the sheet weren't searched for, and can lie lower. The face's smallest cell allows nothing with a longer period, such as a slightly denser or looser layer, a dislocation, a ripple, or an alloy or antiferromagnetic order within a layer, any of which could lie lower. The clean face is unreconstructed too, which favours wetting where the real one reconstructs.", "definitions": "A layer's energy is the best stack's with it less the best without it, for each atom, over the unstrained bulk metal. If the first is negative, a whole layer is lower than large islands on this bare surface, so the metal wets it in equilibrium. If it's positive, this pseudomorphic layer alone doesn't wet.", "known_errors": "This method missed our own mark against measurements. In r²SCAN+rVV10 the first layer's sign gave the observed growth in 29 of 35 pairs, and wrongly said 'wets' in 1 and 'does not wet' in 5, while guessing that metals alone are wetted gets 29. Most of the latter misses are cobalt's. Real growth needn't be in equilibrium, and no nitride or carbide was among those pairs. On twelve of their own faces, metals' layers, which should be zero, were within 0.04 eV of it (about 1% of their cohesive energies). The smallest cell can hold a layer that isn't stable. ", "layers'_energies_over_the_bulk_metal_eV": {"layer 1": {"r²SCAN+rVV10": 4.95, "PBEsol": 4.81, "rev-vdW-DF2": 4.85}, "layer 2": {"r²SCAN+rVV10": -1.0, "PBEsol": -0.9, "rev-vdW-DF2": -1.13}, "layer 3": {"r²SCAN+rVV10": 1.69, "PBEsol": 1.54, "rev-vdW-DF2": 1.56}}, "agreement_on_the_sign": {"layer 1": "all 3 methods agree", "layer 2": "all 3 methods agree", "layer 3": "all 3 methods agree"}, "first_layer's_change_of_the_surface_energy_J_per_m2": {"r²SCAN+rVV10": 8.41, "PBEsol": 8.31, "rev-vdW-DF2": 8.22}, "first_layer's_binding_against_free_atoms_eV": {"r²SCAN+rVV10": 3.01, "PBEsol": 3.98, "rev-vdW-DF2": 3.23}, "free_atom's_unpaired_electrons": {"r²SCAN+rVV10": 5.0, "PBEsol": 5.0, "rev-vdW-DF2": 5.0}, "bulk_metal_cohesive_energy_eV": {"r²SCAN+rVV10": 7.96, "PBEsol": 8.79, "rev-vdW-DF2": 8.08}, "in_r²SCAN+rVV10": {"surface_cell_ang": [[3.299, 0.0], [1.65, 2.857]], "bulk_metal": "hcp, with a = 2.752 Å and c = 4.453 Å", "principal_strains_of_the_layers_percent": {"against its own hcp (0001)": [19.9, 19.9]}, "clean_slab": {"highest_filled_and_lowest_empty_level_on_the_mesh_from_the_vacuum_eV": [-5.35, -3.64]}, "with 1 layer": {"neighbours_beneath_from_the_first_layer_up": ["3 Se at 2.48 Å, and straight above W at a depth of 3.34 Å"], "top_layer's_other_places_over_this_one_eV": {"1 Se at 2.34 Å, and straight above Se at a depth of 2.34 Å": 0.27}, "bader_charges_from_the_first_layer_up_e": [0.26], "Hirshfeld_moments_from_the_first_layer_up_muB": [1.48], "top_layer's_d_band_centre_within_-10_to_8_eV_of_the_Fermi_level_eV": -0.72, "work_function_eV": 5.37, "atoms_ang": ["Se 1.443 0.833 2.047", "W -0.206 -0.119 3.693", "Se 1.443 0.833 5.448", "Re 4.743 2.738 7.035"]}, "with 2 layers": {"neighbours_beneath_from_the_first_layer_up": ["1 Se at 2.60 Å, and straight above Se at a depth of 2.60 Å", "3 Re at 2.37 Å, and straight above W at a depth of 5.69 Å"], "bader_charges_from_the_first_layer_up_e": [0.15, -0.01], "Hirshfeld_moments_from_the_first_layer_up_muB": [0.0, 0.0], "top_layer's_d_band_centre_within_-10_to_8_eV_of_the_Fermi_level_eV": -1.33, "work_function_eV": 4.59, "atoms_ang": ["Se 0.786 0.454 1.763", "W -0.864 -0.498 3.431", "Se 0.786 0.454 5.111", "Re 5.730 3.307 7.716", "Re 9.029 5.212 9.118"]}, "with 3 layers": {"neighbours_beneath_from_the_first_layer_up": ["1 Se at 2.49 Å, and straight above Se at a depth of 2.49 Å", "3 Re at 2.58 Å", "3 Re at 2.49 Å, and straight above Re at a depth of 3.34 Å"], "bader_charges_from_the_first_layer_up_e": [0.04, 0.16, -0.09], "Hirshfeld_moments_from_the_first_layer_up_muB": [0.06, -0.04, 0.77], "top_layer's_d_band_centre_within_-10_to_8_eV_of_the_Fermi_level_eV": -0.97, "work_function_eV": 4.53, "atoms_ang": ["Se 0.784 0.453 1.767", "W -0.866 -0.500 3.427", "Se 0.784 0.453 5.104", "Re 5.733 3.310 7.593", "Re 7.382 4.262 9.328", "Re 10.682 6.167 10.929"]}}, "notes_on_the_results": {"doubts": ["A stack of 1 under which the substrate had torn or sheared, by over 0.8 Å, was 0.20 eV lower in r²SCAN+rVV10, and was set aside."]}, "run_times": ["r²SCAN+rVV10 scan of a sheet's lattice constant in the DFT code (3 atoms): 15 s on 8 vCPUs (AMD EPYC).", "r²SCAN+rVV10 relaxation of a clean slab (3 atoms): 20 s on 16 vCPUs (AMD EPYC).", "r²SCAN+rVV10 relaxation of whole layers, with the search for lower states, in the DFT code, 16 runs (4 to 6 atoms): 90 to 578 s each on 8 vCPUs (AMD EPYC).", "r²SCAN+rVV10 relaxation of whole layers from a shifted start, with no symmetry, in the DFT code, 3 runs (4 to 6 atoms): 40 to 76 s each on 8 vCPUs (AMD EPYC).", "PBEsol scan of a sheet's lattice constant in the DFT code (3 atoms): 18 s on 8 vCPUs (AMD EPYC).", "PBEsol relaxation of a clean slab (3 atoms): 4 s on 16 vCPUs (AMD EPYC).", "PBEsol relaxation of whole layers, with the search for lower states, in the DFT code, 3 runs (4 to 6 atoms): 63 to 69 s each on 8 vCPUs (AMD EPYC).", "PBEsol relaxation of whole layers from a shifted start, with no symmetry, in the DFT code, 3 runs (4 to 6 atoms): 21 to 40 s each on 8 vCPUs (AMD EPYC).", "rev-vdW-DF2 scan of a sheet's lattice constant in the DFT code (3 atoms): 22 s on 8 vCPUs (AMD EPYC).", "rev-vdW-DF2 relaxation of a clean slab (3 atoms): 6 s on 16 vCPUs (AMD EPYC).", "rev-vdW-DF2 relaxation of whole layers, with the search for lower states, in the DFT code, 3 runs (4 to 6 atoms): 60 to 110 s each on 8 vCPUs (AMD EPYC).", "rev-vdW-DF2 relaxation of whole layers from a shifted start, with no symmetry, in the DFT code, 3 runs (4 to 6 atoms): 26 to 36 s each on 8 vCPUs (AMD EPYC).", "r²SCAN+rVV10 single point of a clean slab, with the search for lower states, in the DFT code (3 atoms): 19 s on 16 vCPUs (AMD EPYC).", "r²SCAN+rVV10 states of a free atom in the DFT code (1 atoms): 34 s on 8 vCPUs (AMD EPYC).", "r²SCAN+rVV10 relaxation of a bulk metal in the DFT code (2 atoms): 15 s on 8 vCPUs (AMD EPYC).", "PBEsol single point of a clean slab, with the search for lower states, in the DFT code (3 atoms): 12 s on 16 vCPUs (AMD EPYC).", "PBEsol states of a free atom in the DFT code (1 atoms): 11 s on 8 vCPUs (AMD EPYC).", "PBEsol relaxation of a bulk metal in the DFT code (2 atoms): 9 s on 8 vCPUs (AMD EPYC).", "rev-vdW-DF2 single point of a clean slab, with the search for lower states, in the DFT code (3 atoms): 13 s on 16 vCPUs (AMD EPYC).", "rev-vdW-DF2 states of a free atom in the DFT code (1 atoms): 17 s on 8 vCPUs (AMD EPYC).", "rev-vdW-DF2 relaxation of a bulk metal in the DFT code (2 atoms): 11 s on 8 vCPUs (AMD EPYC)."]}